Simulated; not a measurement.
{"formula": "Ca3MgNb2O9", "space_group": "P2_1/c", "property": "Bader charges", "method": {"name": "r²SCAN, with Bader's analysis of the density", "program": "our DFT code", "known_error": "In our tests on over 100 crystals, our DFT code's and VASP's mean charges of an element differed by 0.01 e in the median, and by about 0.3 e at most, in perchlorates, where our DFT code's match a calculation with all the electrons."}, "notes": ["A Bader charge is not an oxidation state: in a salt it's usually smaller, and in an alloy it also counts how the atoms share the space.", "Our own script averages the atoms' charges, and gives any maximum of the density on a bond between two like atoms of a non-metal or metalloid to those atoms.", "The remaining notes are on the crystal's structure and ground state.", "In a wide-gap oxide of Ti, V, Nb, Ta, Mo or W, the gap in r²SCAN is typically 0 to 15% below the measured edge of absorption, by our tests."], "structure": {"cell": {"a": 9.597, "b": 5.446, "c": 16.579, "beta": 124.36}, "sites": [["Ca", "4e", 0.0501, 0.0143, 0.3994], ["Ca", "4e", 0.2845, 0.5068, 0.7699], ["Ca", "4e", 0.3809, 0.0163, 0.069], ["Mg", "2a", 0, 0, 0], ["Mg", "2d", 0.5, 0, 0.5], ["Nb", "4e", 0.1759, 0.504, 0.3401], ["Nb", "4e", 0.3265, 0.5096, 0.1592], ["O", "4e", 0.0451, 0.7035, 0.7496], ["O", "4e", 0.1063, 0.5948, 0.4242], ["O", "4e", 0.1586, 0.1932, 0.5537], ["O", "4e", 0.1869, 0.7037, 0.6185], ["O", "4e", 0.2298, 0.0884, 0.7393], ["O", "4e", 0.2808, 0.2073, 0.4126], ["O", "4e", 0.3778, 0.6962, 0.4104], ["O", "4e", 0.4344, 0.5973, 0.0952], ["O", "4e", 0.4849, 0.2082, 0.2197]], "relaxed_in": "r²SCAN", "starting_structure": "a guess, made by putting other elements into another crystal's structure, and relaxing or resizing it with learned potentials"}, "values": {"mean_charges_e": {"Ca": 1.6, "Mg": 1.76, "Nb": 2.83, "O": -1.36}, "mean_basin_volumes_Å3": {"Ca": 11.5, "Mg": 4.6, "Nb": 8.8, "O": 13.6}}, "ground_state": {"method": "r²SCAN", "program": "our DFT code", "energy_above_hull_meV_per_atom": 0, "magnetic_order": "none"}, "run_times": {"this_property": ["Our DFT code, r²SCAN single point with Bader charges (60 atoms, 60 k-points): 27 s on 16 vCPUs (AMD EPYC)."]}}